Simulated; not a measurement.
{"series": "Local modes of an interstitial H paired with another defect, in bixbyite Y₂O₃", "what_changes": "the partner, with the pair's charge", "about": "These values are gathered from the members' own records, and the series may have further members that aren't given here. A pair of members is compared in the methods that have both. The methods disagree on it if two put it in opposite orders, each by more than any stated margin, and it's otherwise too close to tell if one is within that margin. Signs are counted likewise. A percentage is null where the mean size is within the margin. Agreement between methods doesn't show that they're right.", "quantities": [{"quantity": "the harmonic wavenumber of the highest local vibrational mode of the defect's light atoms and their neighbours, in cm⁻¹", "methods_and_checks": ["Plane-wave PAW DFT in VASP, by finite displacements, in cells of 64 to 224 sites. Each method relaxes the defect itself, on one fixed lattice. A mode counts as local only outside the host's phonon bands, so a defect with none may still vibrate faster than one whose mode lies in a gap between them. Another method's value is for the mode that is highest in r²SCAN, though it may not be that method's own highest. It's r²SCAN's value times their ratio, which may be from a smaller cell or fewer k-points. A small v is a vacancy. For modes of H, r²SCAN passed a check against 43 measured lines, mostly stretches, in Si, Ge, III–V and II–VI compounds and oxides. Taking the anharmonic fundamental where one is given, it was 3.3% off on average and 12% at worst, and its changes between defects in one host were 15% off, with the right sign in all 61 that were over 3%. Ten of those stretches have only a harmonic value, which was 5% too high on average. With the same anharmonic shifts, HSE06 was about 4% off (mostly too high), PBEsol 6% (mostly too low) and RPBE 3%."], "members": [{"member": "v_O–H_i(+1)", "note": "In r²SCAN it lies 76% above the host's phonon bands. The light atom with the largest share is H (98%), which is nearest to Y at 2.34 Å and Y at 2.37 Å. The H is substitutional.", "r²SCAN": 1093.0, "HSE06": 1082.0, "PBEsol": 1038.0, "RPBE": 1087.0}, {"member": "v_O–H_i(-1)", "note": "In r²SCAN it lies 84% above the host's phonon bands. The light atom with the largest share is H (98%), which is nearest to Y at 2.28 Å and Y at 2.30 Å.", "r²SCAN": 1137.0, "HSE06": 1134.0, "PBEsol": 1087.0, "RPBE": 1113.0}, {"member": "v_Y–H_i(-2)", "note": "In r²SCAN it lies 478% above the host's phonon bands. The light atom with the largest share is H (94%), which is nearest to O at 0.97 Å.", "r²SCAN": 3578.0, "HSE06": 3670.0, "PBEsol": 3442.0, "RPBE": 3477.0}, {"member": "H_i–H_i(0)", "note": "In r²SCAN it lies 451% above the host's phonon bands. The light atom with the largest share is H (94%), which is nearest to O at 0.98 Å and Y at 2.38 Å. Its form may be metastable in r²SCAN.", "r²SCAN": 3414.0, "HSE06": 3502.0, "PBEsol": 3189.0, "RPBE": 3317.0}, {"member": "N_O–H_i(0)", "note": "In r²SCAN it lies 430% above the host's phonon bands. The light atom with the largest share is H (94%), which is nearest to N at 1.03 Å and Y at 2.36 Å.", "r²SCAN": 3279.0, "HSE06": 3327.0, "PBEsol": 3140.0, "RPBE": 3213.0}, {"member": "H_i–O_i(+1)", "note": "In r²SCAN it lies 436% above the host's phonon bands. The light atom with the largest share is H (94%), which is nearest to O at 0.99 Å and Y at 2.36 Å. Its form may be metastable in r²SCAN.", "r²SCAN": 3319.0, "HSE06": 3413.0, "PBEsol": 3060.0, "RPBE": 3211.0}, {"member": "H_i–O_i(-1)", "note": "In r²SCAN it lies 349% above the host's phonon bands. The light atom with the largest share is H (92%), which is nearest to O at 1.00 Å and Y at 2.12 Å.", "r²SCAN": 2781.0, "HSE06": 2864.0, "PBEsol": 2331.0, "RPBE": 2600.0}, {"member": "F_O–H_i(0)", "note": "In r²SCAN it lies 99% above the host's phonon bands. The light atom with the largest share is H (98%), which is nearest to Y at 2.18 Å and Y at 2.31 Å.", "r²SCAN": 1232.0, "HSE06": 1236.0, "PBEsol": 1183.0, "RPBE": 1211.0}, {"member": "Al_Y–H_i(+1)", "note": "In r²SCAN it lies 432% above the host's phonon bands. The light atom with the largest share is H (94%), which is nearest to O at 0.99 Å and Y at 2.73 Å. Its form may be metastable in r²SCAN.", "r²SCAN": 3291.0, "HSE06": 3408.0, "PBEsol": 3049.0, "RPBE": 3149.0}, {"member": "Si_Y–H_i(+2)", "note": "In r²SCAN it lies 433% above the host's phonon bands. The light atom with the largest share is H (94%), which is nearest to O at 0.99 Å and Y at 2.34 Å.", "r²SCAN": 3299.0, "HSE06": 3387.0, "PBEsol": 3016.0, "RPBE": 3209.0}, {"member": "Si_Y–H_i(0)", "note": "In r²SCAN it lies 278% above the host's phonon bands. The light atom with the largest share is H (97%), which is nearest to Si at 1.45 Å. Its form may be metastable in r²SCAN.", "r²SCAN": 2342.0, "HSE06": 2349.0, "PBEsol": 2248.0, "RPBE": 2297.0}, {"member": "Ca_Y–H_i(0)", "note": "In r²SCAN it lies 454% above the host's phonon bands. The light atom with the largest share is H (94%), which is nearest to O at 0.98 Å and Y at 2.37 Å.", "r²SCAN": 3427.0, "HSE06": 3510.0, "PBEsol": 3183.0, "RPBE": 3308.0}, {"member": "Ge_Y–H_i(+2)", "note": "In r²SCAN it lies 434% above the host's phonon bands. The light atom with the largest share is H (94%), which is nearest to O at 0.99 Å and Y at 2.34 Å.", "r²SCAN": 3306.0, "HSE06": 3392.0, "PBEsol": 3033.0, "RPBE": 3205.0}, {"member": "Ge_Y–H_i(0)", "note": "In r²SCAN it lies 376% above the host's phonon bands. The light atom with the largest share is H (94%), which is nearest to O at 1.00 Å and Y at 2.58 Å.", "r²SCAN": 2945.0, "HSE06": 3139.0, "PBEsol": 2911.0, "RPBE": 2991.0}, {"member": "Zr_Y–H_i(-1)", "note": "In r²SCAN it lies 91% above the host's phonon bands. The light atom with the largest share is H (98%), which is nearest to Y at 2.28 Å and Y at 2.28 Å.", "r²SCAN": 1184.0, "HSE06": 1180.0, "PBEsol": 1124.0, "RPBE": 1156.0}, {"member": "Zr_Y–H_i(0)", "note": "In r²SCAN it lies 89% above the host's phonon bands. The light atom with the largest share is H (98%), which is nearest to Y at 2.29 Å and Y at 2.30 Å.", "r²SCAN": 1169.0, "HSE06": 1167.0, "PBEsol": 1114.0, "RPBE": 1141.0}, {"member": "Hf_Y–H_i(-1)", "note": "In r²SCAN it lies 90% above the host's phonon bands. The light atom with the largest share is H (98%), which is nearest to Y at 2.28 Å and Y at 2.29 Å.", "r²SCAN": 1174.0, "HSE06": 1169.0, "PBEsol": 1116.0, "RPBE": 1145.0}, {"member": "Hf_Y–H_i(0)", "note": "In r²SCAN it lies 89% above the host's phonon bands. The light atom with the largest share is H (98%), which is nearest to Y at 2.29 Å and Y at 2.29 Å.", "r²SCAN": 1169.0, "HSE06": 1167.0, "PBEsol": 1112.0, "RPBE": 1139.0}], "agreement": {"margin": 10.0, "all methods": {"on_each_member's_sign": {"agree": 18, "disagree": 0}, "on_each_pair's_order": {"agree": 137, "disagree": 6, "too_close_to_tell": 10}}, "HSE06 against r²SCAN": {"on_each_member's_sign": {"agree": 18, "disagree": 0}, "on_each_pair's_order": {"agree": 144, "disagree": 1, "too_close_to_tell": 8}, "mean_difference": 53.2, "mean_absolute_difference_as_percent_of_the_mean_size": 2.3, "mean_absolute_difference_in_changes_between_members_as_percent_of_their_mean_size": 5.5}, "PBEsol against r²SCAN": {"on_each_member's_sign": {"agree": 18, "disagree": 0}, "on_each_pair's_order": {"agree": 140, "disagree": 5, "too_close_to_tell": 8}, "mean_difference": -154.0, "mean_absolute_difference_as_percent_of_the_mean_size": 6.4, "mean_absolute_difference_in_changes_between_members_as_percent_of_their_mean_size": 11.2}, "RPBE against r²SCAN": {"on_each_member's_sign": {"agree": 18, "disagree": 0}, "on_each_pair's_order": {"agree": 140, "disagree": 1, "too_close_to_tell": 12}, "mean_difference": -65.0, "mean_absolute_difference_as_percent_of_the_mean_size": 2.9, "mean_absolute_difference_in_changes_between_members_as_percent_of_their_mean_size": 5.5}}}]}